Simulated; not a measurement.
{"series": "Guests in ordered Ta₄N₃, on the N site", "what_changes": "the guest", "about": "These values are gathered from the members' own records, and the series may have further members that aren't given here. A pair of members is compared in the methods that have both. The methods disagree on it if two put it in opposite orders, each by more than any stated margin, and it's otherwise too close to tell if one is within that margin. Signs are counted likewise. A percentage is null where the mean size is within the margin. Agreement between methods doesn't show that they're right.", "quantities": [{"quantity": "the solution energy from the guest's element, with the replaced atom going to its own pure element, in eV", "methods_and_checks": ["Calculated in the DFT code at 0 K, at r²SCAN's structures, which began from a learned potential's search. The other methods are single points. These solution energies haven't been checked against measurements."], "members": [{"member": "Be", "note": "Its own record lists a doubt.", "r²SCAN": 3.86, "PBEsol": 3.94, "RPBE": 3.01, "optB86b-vdW": 3.86}, {"member": "Al", "note": "Its own record lists a doubt.", "r²SCAN": 7.73, "PBEsol": 7.95, "RPBE": 6.81, "optB86b-vdW": 7.68}, {"member": "Si", "note": "Its own record lists a doubt.", "r²SCAN": 5.66, "PBEsol": 5.66, "RPBE": 4.73, "optB86b-vdW": 5.61}, {"member": "Mn", "note": "Its own record lists a doubt.", "r²SCAN": 6.77, "PBEsol": 6.53, "RPBE": 5.63, "optB86b-vdW": 6.35}, {"member": "Fe", "note": "Its own record lists a doubt.", "r²SCAN": 6.09, "PBEsol": 5.74, "RPBE": 4.92, "optB86b-vdW": 5.6}, {"member": "Ni", "note": "Its own record lists a doubt.", "r²SCAN": 4.81, "PBEsol": 4.95, "RPBE": 4.05, "optB86b-vdW": 4.79}, {"member": "Cu", "note": "Its own record lists a doubt.", "r²SCAN": 5.63, "PBEsol": 5.9, "RPBE": 4.96, "optB86b-vdW": 5.72}, {"member": "Zn", "note": "Its own record lists a doubt.", "r²SCAN": 6.39, "PBEsol": 6.66, "RPBE": 5.76, "optB86b-vdW": 6.48}, {"member": "Ga", "note": "Its own record lists a doubt.", "r²SCAN": 6.53, "PBEsol": 6.7, "RPBE": 5.86, "optB86b-vdW": 6.58}, {"member": "Ge", "note": "Its own record lists a doubt.", "r²SCAN": 6.23, "PBEsol": 6.28, "RPBE": 5.47, "optB86b-vdW": 6.19}, {"member": "Ru", "note": "Its own record lists a doubt.", "r²SCAN": 7.81, "PBEsol": 8.12, "RPBE": 6.88, "optB86b-vdW": 7.8}, {"member": "Rh", "note": "Its own record lists a doubt.", "r²SCAN": 6.74, "PBEsol": 6.96, "RPBE": 5.84, "optB86b-vdW": 6.71}, {"member": "Pd", "note": "Its own record lists a doubt.", "r²SCAN": 6.94, "PBEsol": 7.18, "RPBE": 6.1, "optB86b-vdW": 6.94}, {"member": "Ag", "note": "Its own record lists a doubt.", "r²SCAN": 8.84, "PBEsol": 9.03, "RPBE": 8.0, "optB86b-vdW": 8.77}, {"member": "Cd", "note": "Its own record lists a doubt.", "r²SCAN": 9.94, "PBEsol": 10.14, "RPBE": 9.18, "optB86b-vdW": 9.87}, {"member": "In", "note": "Its own record lists a doubt.", "r²SCAN": 10.47, "PBEsol": 10.69, "RPBE": 9.73, "optB86b-vdW": 10.45}, {"member": "Sn", "note": "Its own record lists a doubt.", "r²SCAN": 10.5, "PBEsol": 10.56, "RPBE": 9.55, "optB86b-vdW": 10.35}, {"member": "Sb", "note": "Its own record lists a doubt.", "r²SCAN": 10.06, "PBEsol": 10.05, "RPBE": 9.06, "optB86b-vdW": 9.89}, {"member": "Os", "note": "Its own record lists a doubt.", "r²SCAN": 8.64, "PBEsol": 9.09, "RPBE": 7.71, "optB86b-vdW": 8.68}, {"member": "Ir", "note": "Its own record lists a doubt.", "r²SCAN": 7.19, "PBEsol": 7.55, "RPBE": 6.28, "optB86b-vdW": 7.22}, {"member": "Pt", "note": "Its own record lists a doubt.", "r²SCAN": 6.74, "PBEsol": 7.1, "RPBE": 5.89, "optB86b-vdW": 6.81}, {"member": "Au", "note": "Its own record lists a doubt.", "r²SCAN": 8.16, "PBEsol": 8.47, "RPBE": 7.32, "optB86b-vdW": 8.19}, {"member": "Bi", "note": "Its own record lists a doubt.", "r²SCAN": 12.18, "PBEsol": 12.12, "RPBE": 11.15, "optB86b-vdW": 11.93}], "agreement": {"margin": 0.05, "PBEsol against r²SCAN": {"on_each_member's_sign": {"agree": 23, "disagree": 0}, "on_each_pair's_order": {"agree": 242, "disagree": 5, "too_close_to_tell": 6}, "mean_difference": 0.15, "mean_absolute_difference_as_percent_of_the_mean_size": 2.7, "mean_absolute_difference_in_changes_between_members_as_percent_of_their_mean_size": 9.1}, "RPBE against r²SCAN": {"on_each_member's_sign": {"agree": 23, "disagree": 0}, "on_each_pair's_order": {"agree": 242, "disagree": 3, "too_close_to_tell": 8}, "mean_difference": -0.87, "mean_absolute_difference_as_percent_of_the_mean_size": 11.5, "mean_absolute_difference_in_changes_between_members_as_percent_of_their_mean_size": 6.8}, "optB86b-vdW against r²SCAN": {"on_each_member's_sign": {"agree": 23, "disagree": 0}, "on_each_pair's_order": {"agree": 243, "disagree": 3, "too_close_to_tell": 7}, "mean_difference": -0.0626, "mean_absolute_difference_as_percent_of_the_mean_size": 1.3, "mean_absolute_difference_in_changes_between_members_as_percent_of_their_mean_size": 6.5}}}]}